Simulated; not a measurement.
{"material": "F-43m ZnSe(110) on F-43m AlP(110)", "family": "junctions of semiconductors and insulators", "design": {"substrate": "AlP", "film": "ZnSe", "fit": 1}, "method": "One abrupt interface between two stoichiometric slabs in vacuum, at 0 K, with the film strained to the substrate. Indices are on the axes of each space group's standard setting. Each crystal was relaxed beforehand in r²SCAN+rVV10 in VASP. The learned potential PET-MAD ranked its faces and endings, and with D3 chose the arrangement, and but for magnetic metals and some other magnets set the film's thinning and inner displacements and each slab's far face, which DFT holds as they are. r²SCAN+rVV10 in our DFT code (PAW, 480 eV, dipole correction) relaxed up to 6 Å on each side of the interface, and the same atoms of each slab alone, for up to three pairs of endings. The values are those of the pair with the highest work of separation less the cost of its two cuts, which is the potential's less what the bare slabs gain in DFT. Band edges are those of the unstrained bulk crystals in HSE06, plus any spin–orbit shift from r²SCAN in VASP, lined up by the atoms' potentials in each slab's middle, and followed to the interface along any field there.", "check_against_measurements": {"summary": "The valence offsets were compared with published measurements on 103 pairs, whatever face was measured, and the conduction offsets on 40, many of them derived from measured gaps. They were 0.91 and 0.93 eV off (root mean square). Half of the valence offsets were within 0.38 eV, but 19 missed by over 1 eV, and the worst by 3.9 eV. Sorted afterwards, those with a face that is said to be made neutral by a partly filled plane, or with a warning of a field, did no better than predicting no change, and those with a gap of over 6 eV were about 1.2 eV off. The work and the dipole are unchecked. About a fifth of the library was added after this comparison: most of its magnets, ordered alloys and semimetals, every crystal of over 24 atoms, and those with Pr, Nd or a noble gas.", "properties": {"valence offset": {"bar": "missed, with a mean error in a change of 0.92 eV, against a bar of 0.35 and 1.76 for predicting no change", "least_change_taken_as_resolved": "0.95 eV"}, "conduction offset": {"bar": "missed, with a mean error in a change of 0.70 eV, against a bar of 0.35 and 1.42 for predicting no change", "least_change_taken_as_resolved": "0.95 eV"}}}, "known_limit": "Our DFT code often warns that a k-mesh, which is shifted off Γ, lacks the crystal's symmetry. For 107 bulk crystals with that warning, the HSE06 gaps were within 0.1 eV of VASP's. Its effect on the slabs is untested.", "warnings": ["Nothing tests how far the two crystals would react in time, or whether this interface could be grown. Other faces, endings or oxygen contents can give very different values."], "substrate": {"formula": "AlP", "space_group": "F-43m", "lattice_lengths_A": [5.464, 5.464, 5.464], "face": "(110)", "cells_in_the_ending": 1, "outer_planes_before_relaxing": "AlP, AlP at 1.9 Å", "on_the_relaxed_bare_face": "each element's outermost atom lies at a depth of 0.0 Å for P and 0.6 Å for Al", "hse06_gap_eV": 2.27, "r2scan_rvv10_gap_without_spin_orbit_coupling_eV": 1.86, "spin_orbit_coupling_included": false, "bare_ionisation_energy_eV": 6.29, "bare_electron_affinity_eV": 4.02}, "film": {"formula": "ZnSe", "space_group": "F-43m", "lattice_lengths_A": [5.645, 5.645, 5.645], "face": "(110)", "cells_in_the_ending": 1, "outer_planes_before_relaxing": "ZnSe, ZnSe at 2.0 Å", "on_the_relaxed_bare_face": "each element's outermost atom lies at a depth of 0.0 Å for Se and 0.7 Å for Zn", "note": "The lattice lengths are the unstrained crystal's, and the bare levels the strained film's.", "hse06_gap_eV": 2.34, "r2scan_rvv10_gap_without_spin_orbit_coupling_eV": 1.87, "spin_orbit_coupling_included": true, "bare_ionisation_energy_eV": 6.16, "bare_electron_affinity_eV": 3.82}, "fit": "1 cell of ZnSe(110) on 1 of AlP(110), with [1-10] along [1-10], in 21.1 Å² and 40 atoms; the film is strained by −3.2% and −3.2% in the plane and +2.5% along its normal", "values": {"valence_offset_eV": 0.03, "conduction_offset_eV": 0.11, "work_of_separation_J_per_m2": 1.72, "shortest_distance_across_A": 2.31, "interface_dipole_eV": -0.09, "alignment": "between types I and II, as the two valence edges are nearly level"}, "standard_errors": {}, "definitions": {"valence_offset_eV": "The film's valence edge less the substrate's.", "conduction_offset_eV": "The film's conduction edge less the substrate's.", "work_of_separation_J_per_m2": "The energy to part the interface into two relaxed slabs, with the film still strained.", "shortest_distance_across_A": "The shortest distance between an atom of the substrate and one of the film.", "interface_dipole_eV": "How far joining raises the film's levels against the substrate's, from where a common vacuum level puts them."}, "search": ["the learned potential PET-MAD, with D3's dispersion, relaxed 32 placings, and has a work of separation of 1.73 J/m² for this one", "AlP ends, before relaxing and in one cell of its face, in AlP, AlP at 1.9 Å", "ZnSe ends, before relaxing and in one cell of its face, in ZnSe, ZnSe at 2.0 Å"], "other_endings": [], "bonding": "shortest distance across 2.31 Å (Zn–P, the film's atom first); contacts within 1.17 times their covalent radii and 0.7 Å of both atoms' shortest: Zn–P 4.7 per nm² at 2.31 Å, Se–Al 4.7 per nm² at 2.43 Å", "structure": {"cell_A": [[3.863, 0.0, 0.0], [0.0, 5.464, 0.0], [0.0, 0.0, 51.2]], "symbols": "Al P Al P Al P Al P Al P Al P Al P Al P Al P Al P Zn Se Zn Se Zn Se Zn Se Zn Se Zn Se Zn Se Zn Se Zn Se Zn Se", "substrate_atoms": 20, "positions_from_the_learned_potential_A": [[1.93, 2.33, 7.16], [3.86, 1.22, 6.56], [3.86, 0.0, 8.58], [1.93, 4.1, 8.67], [1.93, 2.72, 10.61], [0.0, 1.34, 10.57], [0.0, 0.0, 12.52], [1.93, 4.1, 12.52], [1.93, 2.73, 14.45], [0.0, 1.37, 14.45], [0.0, 0.0, 16.38], [1.93, 4.1, 16.38], [1.93, 2.73, 18.31], [0.0, 1.37, 18.31], [0.0, 5.46, 20.24], [1.93, 4.1, 20.24], [1.93, 2.73, 22.16], [0.0, 1.37, 22.16], [0.0, 5.4, 24.03], [1.93, 4.08, 24.08], [0.0, 4.96, 43.98], [1.93, 3.8, 44.64], [1.94, 2.66, 42.5], [0.0, 1.22, 42.36], [0.01, 5.36, 40.32], [1.94, 3.92, 40.38], [1.94, 2.64, 38.31], [0.0, 1.22, 38.31], [0.0, 5.37, 36.27], [1.94, 3.95, 36.27], [1.94, 2.64, 34.22], [0.0, 1.22, 34.22], [0.0, 5.37, 32.17], [1.94, 3.95, 32.17], [1.94, 2.64, 30.14], [0.0, 1.22, 30.13], [0.0, 5.36, 28.11], [1.94, 3.94, 28.09], [1.93, 2.74, 25.96], [0.0, 1.25, 26.07]], "relaxed_positions_A": [[1.93, 2.33, 7.16], [3.86, 1.22, 6.56], [3.86, 0.0, 8.58], [1.93, 4.1, 8.67], [1.93, 2.72, 10.61], [0.0, 1.34, 10.57], [0.0, 0.0, 12.52], [1.93, 4.1, 12.52], [1.93, 2.73, 14.45], [0.0, 1.37, 14.45], [0.0, 0.0, 16.38], [1.93, 4.1, 16.38], [1.93, 2.73, 18.31], [0.0, 1.37, 18.31], [0.0, 5.46, 20.24], [1.93, 4.1, 20.24], [1.93, 2.73, 22.16], [0.0, 1.37, 22.16], [0.0, 5.4, 24.03], [1.93, 4.08, 24.08], [0.0, 4.96, 43.98], [1.93, 3.8, 44.64], [1.94, 2.66, 42.5], [0.0, 1.22, 42.36], [0.01, 5.36, 40.32], [1.94, 3.92, 40.38], [1.94, 2.64, 38.31], [0.0, 1.22, 38.31], [0.0, 5.37, 36.27], [1.94, 3.95, 36.27], [1.94, 2.64, 34.22], [0.0, 1.22, 34.22], [0.0, 5.37, 32.17], [1.94, 3.95, 32.17], [1.94, 2.64, 30.14], [0.0, 1.22, 30.13], [0.0, 5.36, 28.11], [1.94, 3.94, 28.09], [1.93, 2.74, 25.96], [0.0, 1.25, 26.07]], "largest_force_eV_per_A": 0.068}, "run_times": ["structure search with the learned potential PET-MAD and D3 (40 atoms): 99 s on 16 vCPUs (AMD EPYC).", "r²SCAN+rVV10 potentials and edges of a bulk crystal in our DFT code, 2 runs (2 atoms): 5 to 12 s each on 16 vCPUs (AMD EPYC, Intel Xeon).", "HSE06 band edges of a bulk crystal in our DFT code, 2 runs (2 atoms): 4 to 6 s each on 16 vCPUs (AMD EPYC).", "r²SCAN+rVV10 relaxation of a slab in our DFT code, 3 runs (20 to 40 atoms): 19 to 28 s each on 16 vCPUs (AMD EPYC).", "r²SCAN+rVV10 single point of a slab in our DFT code, 3 runs (20 to 40 atoms): 8 to 34 s each on 16 vCPUs (AMD EPYC)."]}